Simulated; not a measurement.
{"formula": "Ba2Al6O11", "space_group": "Pnnm", "property": "surface energy and band edges", "of": {"face": "(0 1 0)", "terminations": ["half a plane of O, with Ba at 0.13 Å beneath it as cut", "half a plane of O, with Ba at 0.26 Å beneath it as cut"]}, "method": {"name": "r²SCAN on a slab", "program": "dft"}, "notes": ["The cut leaves half of one plane on each side, and a face that ends in a whole plane can have very different values.", "The cut breaks 23.9 Ba–O (2.71 to 3.28 Å) and 4.8 Al–O (1.75 to 1.76 Å) bonds per nm², for the two new faces together.", "The slab's two sides differ, so its energy and stress are their means, and any pair of numbers is in the order of the terminations.", "The slab is bare and stoichiometric. A learned potential (PET-OMat) chose its cut.", "The remaining notes are on the crystal's structure and ground state.", "The gap in r²SCAN is typically 20 to 30% too narrow, by our tests."], "caution": "Some of these results are doubtful; see the notes after them.", "values": {"mean_surface_energy_J_per_m2": null, "ionisation_energy_eV": null, "electron_affinity_eV": null}, "structure": {"cell": {"a": 4.923, "b": 22.766, "c": 8.483}, "sites": [["Ba", "4g", 0.0305, 0.1558, 0], ["Ba", "4g", 0.3936, 0.6386, 0], ["Al", "2a", 0, 0, 0], ["Al", "2c", 0, 0.5, 0], ["Al", "4e", 0, 0, 0.3327], ["Al", "8h", 0.011, 0.4274, 0.3194], ["Al", "8h", 0.1129, 0.2869, 0.2039], ["O", "4g", 0.0649, 0.2953, 0], ["O", "4g", 0.3274, 0.4579, 0], ["O", "4g", 0.3338, 0.0565, 0], ["O", "8h", 0.011, 0.3501, 0.3058], ["O", "8h", 0.0365, 0.7792, 0.2644], ["O", "8h", 0.1519, 0.9538, 0.1626], ["O", "8h", 0.1763, 0.5461, 0.1601]], "relaxed_in": "r²SCAN", "starting_structure": "a guess, made by putting other elements into another crystal's structure, and relaxing or resizing it with learned potentials", "slab": {"atoms": 152, "thickness_A": 45.5, "surface_cell": {"a": 4.92, "b": 8.48, "gamma": 90.0}}}, "ground_state": {"method": "r²SCAN", "program": "dft", "energy_above_hull_meV_per_atom": 0, "magnetic_order": "none"}, "notes_on_the_results": {"notes": ["As cut, the slab has an electric field inside, from a polar cut or from charge that passes between its sides, and it wasn't relaxed. Another termination of this face needn't have one. Such a field tilts a slab's levels, and makes its energy depend on its thickness. So its figures are unreliable, and none is given as a value."], "on_the_method": {"known_error": "None applies, since it gives no value."}}, "run_times": {"this_property": ["The learned potential PET-OMat, first guess at the structure, which DFT may not use (76 atoms): 13 s on 4 vCPUs (AMD EPYC).", "The learned potential PET-OMat, screening and relaxations of candidate slabs, 8 runs: from 7 s (at most 128 atoms) to 10 min (at most 200 atoms, 4 faces) on 16 vCPUs, summing to 30 min.", "r²SCAN single point, 23 runs: from 16 s (76 atoms, 15 k-points) to 20 min (228 atoms, 33 k-points, cell with vacuum) on 16 vCPUs, summing to 1.8 h.", "r²SCAN relaxation in a fixed cell, 4 runs (cell with vacuum): from 35 s (76 atoms, 8 k-points, 7 steps) to 3.6 min (228 atoms, 4 k-points, 8 steps) on 16 vCPUs (Intel Xeon), summing to 8.0 min.", "r²SCAN single point with band energies, 4 runs: from 16 s (76 atoms, 8 k-points, bands at 1 k-point) to 5.2 min (228 atoms, 5 k-points, bands at 14 k-points, cell with vacuum) on 16 vCPUs (Intel Xeon), summing to 9.6 min.", "HSE06 single point (76 atoms, 8 k-points): 50 s on 32 vCPUs (Intel Xeon).", "HSE06 single point, 2 runs (cell with vacuum): 2.6 min (76 atoms, 6 k-points) and 4.7 min (152 atoms, 3 k-points) on 16 vCPUs (Intel Xeon).", "Together these used 44 vCPU-hours.", "These runs were for 6 cuts of its faces together."]}}